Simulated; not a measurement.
{"reaction": "CoCp2 + SiH(NH2)3 → CoHCp + Si(NH2)3(cyclo[CHCHCHCHCH])", "site": "SiH(NH2)3 stands for a hydride on nitride. The surface is silicon nitride.", "what": "Exchange. It breaks Co–C and Si–H, and makes Co–H and Si–C.", "abbreviations": {"Cp": "cyclopentadienyl, C5H5"}, "about": "In area-selective deposition, unwanted growth often starts at a few sites or flaws of the surface that should stay bare. This is one first reaction at such a site, of a precursor, a fragment of one, an inhibitor, a co-reactant or a by-product. The second reactant is a small molecule that stands for one site of a surface, and its other groups only cap the bonds that would go on into the solid. It's free in the gas, so it lacks the solid's stiffness, crowding and neighbouring sites, and a cap that bends round and binds can set a value or a trend. Each molecule is taken as a monomer, though some dimerise, as many of Al's do. The entropies and rates are those of two free molecules, so they don't give a chance of sticking to a surface. The reaction was listed by rule, so the same pair may react faster in another way, and its molecules may never have been made. A complex may be held by a cap, and needn't be the lowest. Formulas show which atoms were joined at the start, and no multiple bonds.", "method": {"program": "PySCF 2.15.1, in Gaussian basis sets with density fitting. Elements beyond Kr have scalar-relativistic core potentials, and lighter ones no relativity.", "search": "The learned potential OrbMol-v2 searched each molecule's shapes, conformers and spins. It sought the path from random guesses with the bonds half made, and by drawing the free molecules together, and followed each saddle down on both sides. Isomers of one complex are taken to interconvert freely.", "structures": "The lowest few forms of each molecule and the lowest path's saddles were relaxed in ωB97X-D3(BJ), in def2-TZVP with def2-SVP on C and H. So were that path's intermediates, and the reactants' complex and the deepest one where the potential binds them by over 34 kJ/mol, in one whole spin. That functional also gave the harmonic vibrations (by finite differences), the dipoles, the Mayer bond orders and the Hirshfeld charges, whose free atoms are spherical, spin-restricted Hartree–Fock ones.", "energies": "Single points on those structures in def2-TZVPD, with no counterpoise correction. ωB97M-V is the main method, and each molecule has the spin that is lowest in it. Open shells are unrestricted, and so is a singlet saddle, pair's complex or molecule with a partly filled d shell, where ωB97X-D3(BJ) finds that lower. Those states were tested for stability only in that functional, from which the others start. The d⁰ molecules of Cr, Ru and Os were tested too, unless a doubt says otherwise, but are taken as open shells only where all four functionals prefer that by 8 kJ/mol or more, since exact exchange favours it. Other singlet molecules are restricted and untested. r²SCAN has no exact exchange, and usually puts barriers too low. Spin–orbit coupling is left out, but for the levels of free O, OH and halogen atoms, which are from separate first-order PBE0 runs in our DFT code.", "thermal_terms": "Ideal gases at 1 bar, of rigid rotors with unscaled harmonic vibrations, each in one conformer. The entropy of modes under about 100 cm⁻¹ is damped by Grimme's formula. All the methods share these terms.", "rates": "Transition-state theory from the free reactants over each saddle, with Eckart's tunnelling. That is in series with their meeting, as hard spheres 5 Å across, and with the products' parting, by detailed balance with such a meeting (or for a single product, with its falling apart at kT/h). They're forward rates, in the limit of high pressure, with any complex in a steady state. An error of 10 kJ/mol changes one eightfold at 300 °C. The shared entropies' error can be tenfold too, and isn't in the spread."}, "known_errors": ["Against measurements on small molecules, ωB97M-V missed three of our five marks. Its reaction enthalpies are off by 7 kJ/mol on average (8%) in 27 cases with no transition metal, which passed, and by 20 (24%) in 14 with one, which missed. Its 16 rates of abstraction are off threefold on average, which passed. Its 12 other rates are off twentyfold, and their changes between like cases by 106%, which missed. The worst are its only two of transition metals: Ti(NMe2)4 with NH3 is ten million times too slow, for no known reason, and Fe(CO)4 with H2, which changes spin, 20,000 times too fast. Its 20 activation energies are off by 7 kJ/mol (42%), which missed. In that order CCSD(T), which lacks that Ti case, is off by 6%, 16%, elevenfold, eightfold and 21%. Four more cases have no calculated rate. Nearly all the rates are of silanes and germanes, and none is of Mo, W, Ru, Rh or Ir, nor of an exchange between centres, a silylation, an addition to an oxo or a transfer of O.", "In 47 random cases with a rate, most of them small, a separate search from other random starts gave one over ten times higher in 1 (2%), by 300,000 times, and over ten times lower in 2.", "DFT refines only the potential's lowest saddle for a stage, unless that fails. ", "No site's model was checked against a measurement on a surface. So a small difference between two sites may be chance."], "molecules": {"CoCp2": {"spin": "doublet", "other_spins_over_it_kJ_mol": {"quartet": {"ωB97M-V": 6.2, "PW6B95-D3(BJ)": 14.9, "PBE0-D3(BJ)": 9.6, "r²SCAN-D4": 52.0}}, "reacting_bonds": ["Co–C 2.08 Å, order 0.49; summed over that group's 5 donor atoms, 2.18"], "charges_e": ["Co +0.12"], "dipole_D": 0.0, "symmetry_number": 10}, "SiH(NH2)3": {"spin": "singlet", "reacting_bonds": ["Si–H 1.49 Å, order 0.95"], "charges_e": ["Si +0.42"], "dipole_D": 1.11, "symmetry_number": 1}, "CoHCp": {"spin": "quartet", "reacting_bonds": ["Co–H 1.57 Å, order 0.98"], "charges_e": ["Co +0.26"], "dipole_D": 1.93, "symmetry_number": 1}, "Si(NH2)3(cyclo[CHCHCHCHCH])": {"spin": "singlet", "reacting_bonds": ["Si–C 1.91 Å, order 0.92"], "charges_e": ["Si +0.45"], "dipole_D": 1.3, "symmetry_number": 1}}, "reaction_enthalpy_at_298_K_kJ_mol": {"ωB97M-V": 133.4, "PW6B95-D3(BJ)": 151.9, "PBE0-D3(BJ)": 130.1, "r²SCAN-D4": 182.2, "range": "52.1 kJ/mol, 35% of their mean size", "signs": "agree"}, "of_which_zero_point_kJ_mol": -7.2, "reaction_entropy_at_298_K_J_mol_K": 41.5, "ωB97M-V_reaction_free_energy_at_1_bar_kJ_mol": {"100 °C": 117.7, "200 °C": 113.2, "300 °C": 108.5, "400 °C": 103.7}, "paths": [{"whole_spin": "doublet", "tries": 200, "path": "The lowest found. A lower one may exist.", "stages": [{"imaginary_mode_cm-1": "185i", "enthalpy_over_the_free_reactants_at_298_K_kJ_mol": {"ωB97M-V": 111.5, "PW6B95-D3(BJ)": 108.5, "PBE0-D3(BJ)": 103.7, "r²SCAN-D4": 114.2, "range": "10.5 kJ/mol, 10% of their mean size", "signs": "agree"}, "of_which_zero_point_kJ_mol": 9.5, "entropy_at_298_K_J_mol_K": -186.9, "parting": ["Co–C 2.40 Å, order 0.28; summed over that group's 5 donor atoms, 0.53", "Si–H 1.55 Å, order 0.69"], "forming": ["Co–H 1.80 Å, order 0.29", "Si–C 2.40 Å, order 0.40"], "other_bonds_between_the_two": ["Co–N 1.98 Å, order 0.58", "Co–Si 2.52 Å, order 0.27", "C–Si 2.78 Å, order 0.13"], "charge_on_the_first_reactants_atoms_e": -0.12, "spin_on_them": 0.96, "structure_Å": "Co 0.00 0.00 0.00; C -1.39 -0.29 1.56; H -1.33 0.21 2.53; C -2.12 0.18 0.43; H -2.67 1.12 0.36; C -1.90 -0.73 -0.62; H -2.27 -0.63 -1.65; C -1.09 -1.82 -0.11; H -0.77 -2.69 -0.68; C -0.83 -1.57 1.24; H -0.22 -2.18 1.91; C 2.05 1.93 2.03; H 1.73 2.62 2.81; C 1.74 0.54 1.96; H 1.23 -0.03 2.74; C 2.27 0.01 0.77; H 2.37 -1.05 0.53; C 2.89 1.10 0.05; H 3.61 0.97 -0.76; C 2.77 2.26 0.88; H 3.15 3.26 0.63; N 0.91 0.16 -1.76; H 0.31 0.01 -2.56; H 1.74 -0.40 -1.83; Si 1.06 1.89 -1.28; H 0.40 1.75 0.11; N 2.23 2.82 -2.13; H 1.95 3.69 -2.55; H 3.21 2.83 -1.88; N -0.36 2.59 -2.00; H -1.24 2.63 -1.51; H -0.39 3.06 -2.89"}], "lowest_complexes_found": [{"what": "the products' complex", "enthalpy_over_the_free_reactants_at_298_K_kJ_mol": {"ωB97M-V": 48.1, "PW6B95-D3(BJ)": 66.5, "PBE0-D3(BJ)": 48.3, "r²SCAN-D4": 61.8, "range": "18.4 kJ/mol, 33% of their mean size", "signs": "agree"}, "entropy_at_298_K_J_mol_K": -161.0, "parting": ["Co–C 3.37 Å, order 0.00", "Si–H 3.05 Å, order 0.00"], "forming": ["Co–H 1.51 Å, order 0.89", "Si–C 1.89 Å, order 0.96"], "other_bonds_between_the_two": ["Co–N 1.99 Å, order 0.48"], "charge_on_the_first_reactants_atoms_e": -0.17, "spin_on_them": 1.02}]}, {"whole_spin": "quartet", "tries": 200, "path": "The lowest found. A lower one may exist.", "stages": [{"saddle_between": "the reactants' complex and the products' complex, by descents on the potential, whose saddle is like this one", "imaginary_mode_cm-1": "62i", "enthalpy_over_the_free_reactants_at_298_K_kJ_mol": {"ωB97M-V": 91.6, "PW6B95-D3(BJ)": 95.5, "PBE0-D3(BJ)": 78.1, "r²SCAN-D4": 127.9, "range": "49.8 kJ/mol, 51% of their mean size", "signs": "agree"}, "of_which_zero_point_kJ_mol": 10.7, "entropy_at_298_K_J_mol_K": -186.5, "parting": ["Co–C 2.46 Å, order 0.24; summed over that group's 5 donor atoms, 0.43", "Si–H 1.64 Å, order 0.56"], "forming": ["Co–H 1.73 Å, order 0.41", "Si–C 2.08 Å, order 0.73"], "other_bonds_between_the_two": ["Co–N 2.11 Å, order 0.45", "Co–Si 2.66 Å, order 0.23"], "charge_on_the_first_reactants_atoms_e": 0.04, "spin_on_them": 2.86, "structure_Å": "Co 0.00 0.00 0.00; C -2.04 -0.99 -0.18; H -2.80 -0.84 0.59; C -1.89 -0.24 -1.37; H -2.52 0.60 -1.68; C -0.78 -0.76 -2.09; H -0.40 -0.39 -3.04; C -0.23 -1.83 -1.33; H 0.63 -2.45 -1.61; C -1.01 -1.98 -0.14; H -0.86 -2.73 0.63; C 0.41 2.28 2.92; H 0.42 3.35 3.14; C -0.63 1.42 3.11; H -1.62 1.67 3.50; C -0.23 0.11 2.67; H -0.83 -0.80 2.74; C 1.08 0.17 2.20; H 1.71 -0.67 1.92; C 1.50 1.58 2.24; H 2.54 1.82 2.45; N 1.78 0.95 -0.63; H 1.83 1.14 -1.62; H 2.66 0.55 -0.33; Si 1.18 2.36 0.34; H -0.28 1.63 0.51; N 2.47 3.52 0.61; H 2.70 4.21 -0.08; H 3.28 3.30 1.17; N 0.31 3.40 -0.76; H -0.67 3.26 -0.90; H 0.59 4.36 -0.94"}]}], "rates": {"whole_spin": "quartet", "°C": [100, 200, 300, 400], "log10_rate_constant_cm3_per_molecule_and_s": {"ωB97M-V": [-29.0, -26.2, -24.3, -23.0], "PW6B95-D3(BJ)": [-29.6, -26.6, -24.6, -23.3], "PBE0-D3(BJ)": [-27.1, -24.7, -23.1, -21.9], "r²SCAN-D4": [-34.1, -30.2, -27.6, -25.8], "range": [7.0, 5.5, 4.5, 3.9]}, "ωB97M-V_log10_chance_per_collision": [-19.5, -16.7, -14.9, -13.6], "ωB97M-V_limited_at_300_°C_by": "a saddle", "ωB97M-V_tunnelling_factor_at_the_highest_saddle": [1.0, 1.0, 1.0, 1.0]}, "doubts": ["Some of these results are doubtful; see the notes after them."], "notes_on_the_results": {"doubts": ["The highest saddle is also held by another of the model's groups (Co–N 2.11 Å, order 0.45). Unless that is a neighbouring group of the site itself, a surface may not offer it, so the saddle may lie too low.", "The rate is the quartet path's, which the reactants in their lowest spins can reach only by a change of spin. That crossing wasn't calculated, and can make it far slower.", "The doublet path, which the reactants enter with no crossing, gives a log10 rate constant of -26.2 at 300 °C in ωB97M-V, which is what would remain if they never crossed on the way in."]}, "run_times": ["search over shapes, conformers and spins, with the learned potential OrbMol-v2, 4 runs (11 to 21 atoms): 30 to 168 s each on 4 vCPUs (AMD EPYC, Intel Xeon).", "ωB97X-D3(BJ) relaxations and vibrations, and single points in four functionals, in PySCF, 4 runs (11 to 21 atoms): 147 to 5,357 s each on 8 vCPUs (AMD EPYC).", "search for a reaction's path, with the learned potential OrbMol-v2, 4 runs (32 atoms): 1,241 to 2,630 s each on 16 vCPUs (AMD EPYC, Intel Xeon).", "ωB97X-D3(BJ) saddle search and vibrations, and single points in four functionals, in PySCF, 2 runs (32 atoms): 10,092 to 12,902 s each on 16 vCPUs (AMD EPYC).", "ωB97X-D3(BJ) relaxation of a complex, its vibrations, and single points in four functionals, in PySCF (32 atoms): 13,801 s on 16 vCPUs (AMD EPYC)."]}